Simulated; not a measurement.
{"capacitor": "A film of polar (Pca2₁) HfO₂ (001), 8 cation planes thick, at the polar bulk's lattice, between Si-ended WSi₂(001) electrodes, polarised upwards, with one O moved from the film's outermost layer into the electrode at the bottom face", "model": "It's a periodic stack at 0 K, which starts as one domain with abrupt, coherent interfaces, though the search may move their outermost anions. One slab of the electrode joins the film's top to the next image's bottom, which shorts the capacitor. The cell's area is 52.3 Å², each plane has 4 of the film's cations, and the electrodes are strained onto it. Unless a change is named, the film starts stoichiometric, with each face ending in half of a plane of O, one for each outermost cation. Polarisation is counted from the cubic fluorite's, with every O kept between its two planes of cations.", "method": "Plane-wave PAW DFT in VASP 6.6.1 at 520 eV, with 4 irreducible k-points, Gaussian smearing of 0.15 eV and no spin. For each face the learned potential PET-MAD proposed structures, from a basin-hopping search of the registry and the outermost atoms' places, at one orientation of the electrode. Where it found several low ones, they were ranked by three DFT steps each, in a film of 6 cation planes whose middle was held as in the bulk. The whole stack's atoms and its third cell vector were then relaxed in r²SCAN+rVV10, with PET-MAD proposing the steps. Every other method is a single point on that structure. In that relaxed stack PET-MAD tried 12 anions to take and 24 places for the atom. After three DFT steps its best starts had 0.00 eV and 0.00 eV over the one that was relaxed in r²SCAN+rVV10, as a neutral cell. The defect repeats every 52 Å² (1.9×10¹⁴ cm⁻²), with its nearest image 7.2 Å away. A defect can trade electrons with the electrodes, and a charged one is then a sheet of charge, which can cost more than a dilute one would. No atom enters or leaves the cell. Where atoms took each other's sites, the defect is given where it ended. The emptied site is carried with the cation planes beside it. The bands' shifts are those of the electrostatic potential at the cations. A barrier is the distance from the Fermi level to the film's band edge, extrapolated to its outermost cations along the straight line of the electrostatic potential at its middle's atoms, whose slope is the field. In a polar (001) fluorite that line is fitted with a tail from each face, which falls to 31% a plane, so its field is the one that the middle would have without the faces' distortions. r²SCAN+rVV10's edges are those of a crystal that repeats the film's middle, on a Γ-centred mesh and without spin–orbit coupling. A layer's offset is null where it lacks a fifth or more of the bulk's anions. The outermost layer has the O on both sides of the outermost cations.", "known_errors": "Against measurements of which electrode takes more oxygen from Hf₀.₅Zr₀.₅O₂, three of four pairs are in the right order, which just misses our mark. TiN rightly comes before RuO₂, Mo and Pt, but W wrongly comes after Pt, by 0.3 eV (9%). Faces of nearly the same energy can have very different barriers, and the search can miss a lower one. Between HfO₂, Hf₀.₅Zr₀.₅O₂ and ZrO₂ on one electrode, beyond the usual shift between those films, 30% of the barriers differed by over 0.25 eV (14% of their mean), and the worst by 2.5 eV, which can reverse the change on switching. So such a difference may come from the face that was found, and not from the film or electrode.", "numerical_checks": "The relaxation took 7 DFT points, and left a largest force of 0.025 eV/Å. A single point with spin ended with no moment over 0.05 µB.", "the_film's_bulk": {"lattice": "stress-free", "atoms_in_its_cell": 12, "that_cell's_r²SCAN+rVV10_edges_A": [5.221, 5.012, 5.035], "angles_deg": [90.0, 90.0, 90.0], "gaps_eV": {"r²SCAN+rVV10": 4.95, "PBEsol": 4.36, "LDA": 4.28, "RPBE": 4.54, "TASK": 5.82, "HSE06": 6.12}, "the_polar_phase's_r²SCAN+rVV10_polarisation_across_the_film_uC_per_cm2": 54.8, "its_PBEsol_optical_permittivity": 5.0}, "the_electrodes": {"crystal": "tetragonal WSi₂", "face": "Si-ended WSi₂(001)", "r²SCAN+rVV10_bulk_a_b_c_A": [3.205, 3.205, 7.793], "principal_strains_to_fit_the_film_percent": [3.0, -1.1], "atomic_planes": 9, "atoms_in_its_first_plane": {"Si": 5}}, "energy_to_make_it_eV": {"r²SCAN+rVV10": 4.0, "PBEsol": 3.61, "LDA": 3.49, "RPBE": 3.74, "the_methods_agree_in_sign": "yes", "PBEsol_on_a_finer_k-mesh": 3.6}, "without_the_defect": {"outcome": "It stays polar, with 114% of the bulk's polarisation across its middle.", "r²SCAN+rVV10_barriers_at_the_bottom_and_top_eV": {"for_electrons": [1.8, 2.76], "for_holes": [3.23, 2.26]}, "r²SCAN+rVV10_upward_field_MV_per_cm": 5.5}, "r²SCAN+rVV10_surroundings": {"the_emptied_site": {"height_above_the_bottom_cation_plane_A": -1.74, "its_nearest_atoms_before_A": "Si 1.71; Hf 2.08; W 2.37; O 2.64; O 2.68; Si 2.76; O 2.78; Si 2.79", "and_after_A": "Hf 2.23; Si 2.34; W 2.43; Si 2.46; O 2.58; O 2.61; O 2.62; Si 2.65"}, "the_moved_or_added_atom": {"height_above_the_bottom_cation_plane_A": -4.92, "its_nearest_atoms_A": "Si 1.81; Si 1.81; W 2.11; W 2.14; Si 2.48; Si 2.61; Si 2.72; Si 2.80", "Bader_charge_e": -1.59, "depth_past_the_electrode's_first_plane_of_metal_A": 2.18}, "electrons_that_the_electrode's_own_atoms_gain_at_the_bottom_and_top_by_Bader": [-0.37, 0.05], "cation_planes_from_the_bottom": {"height_A": [0.0, 2.49, 5.01, 7.52, 10.03, 12.53, 15.01, 17.4], "cations'_offset_above_their_layer's_anions_A": [null, 0.32, 0.33, 0.33, 0.34, 0.34, 0.35, null], "that_offset_in_the_bulk_A": [0.29, 0.29, 0.29, 0.29, 0.29, 0.29, 0.29, 0.29], "states_at_the_Fermi_level_per_eV_and_cation": [0.047, 0.0014, 9.4e-05, 9.3e-06, 2.5e-05, 0.00032, 0.0066, 0.083], "cations'_mean_Bader_charge_e": [2.5, 2.66, 2.66, 2.66, 2.66, 2.66, 2.65, 2.4], "that_offset_without_the_defect_A": [null, 0.31, 0.32, 0.32, 0.33, 0.34, 0.35, null], "the_defect's_shift_of_the_bands_against_the_Fermi_level_eV": [-0.17, -0.18, -0.16, -0.13, -0.1, -0.06, -0.04, -0.02]}}, "r²SCAN+rVV10_structure": {"formula": "O64Hf32Si30W15", "cell_A": [[5.221, 5.012, 0.0], [-5.221, 5.012, 0.0], [0.827, -1.933, 32.951]], "only_these_atoms_are_printed": "those within 4.5 Å of the defect", "the_emptied_site_x_y_z_A": [2.27, 6.58, -1.74], "atoms_x_y_z_A": "W -3.09 6.83 -8.04; W 1.09 8.86 -8.03; Si -0.09 0.85 -6.86; Si -1.94 4.83 -6.78; Si -1.01 7.84 -6.77; Si 1.06 3.83 -6.75; Si 2.15 6.83 -6.75; Si 1.04 8.74 -5.52; Si -3.04 6.92 -5.49; Si 3.20 4.82 -5.42; Si 0.12 5.83 -5.41; Si -0.99 2.82 -5.40; O -3.84 5.41 -4.92; W -1.01 7.80 -4.24; W 1.09 3.79 -4.17; W -1.90 4.91 -4.16; W 2.12 6.88 -4.15; W -0.30 0.91 -3.75; Si 1.02 8.86 -2.86; Si 3.04 4.63 -2.78; Si -1.02 3.07 -2.77; Si 0.14 5.79 -2.69; Si 1.84 1.83 -2.56; O 1.03 8.77 -1.19; O 3.25 4.22 -1.17; O -1.26 3.47 -1.14; Hf 4.96 5.06 -0.10; Hf 2.38 2.68 -0.01; Hf -0.26 5.12 0.01; Hf -2.82 2.82 0.10; O 0.64 1.74 0.60; O 3.30 6.13 0.68; O 0.68 6.75 0.69; O 1.29 4.13 1.05; O -1.26 8.70 1.17; O -3.92 4.18 1.24; O -1.34 3.74 1.29; Hf 2.72 5.10 2.44"}, "notes_on_the_results": {"doubts": ["At one face or both, the electrode's atoms moved by a median of up to 0.5 Å against the film, so the energy includes its sliding or rearranging."]}, "run_times": ["r²SCAN+rVV10 relaxation of the film's bulk crystal in VASP (12 atoms): 678 s on 32 vCPUs (AMD EPYC).", "r²SCAN+rVV10, PBEsol, LDA, RPBE, TASK band edges of the film's bulk crystal in VASP (12 atoms): 100 s on 32 vCPUs (AMD EPYC).", "HSE06 band edges of the film's bulk crystal in VASP (12 atoms): 1,671 s on 32 vCPUs (AMD EPYC).", "r²SCAN+rVV10 Berry phases and PBEsol optical permittivity of the film's bulk crystal in VASP (12 atoms): 1,045 s on 32 vCPUs (AMD EPYC).", "r²SCAN+rVV10 relaxation of an electrode's bulk crystal in VASP (6 atoms): 1,018 s on 16 vCPUs (AMD EPYC).", "search for an interface's structure with the learned potential PET-MAD, 2 runs (93 atoms): 399 to 646 s each on 32 vCPUs (AMD EPYC, Intel Xeon).", "first relaxation of a capacitor with the learned potential PET-MAD, 8 runs (117 to 141 atoms): 17 to 81 s each on 8 vCPUs (AMD EPYC).", "r²SCAN+rVV10 relaxation of a capacitor in VASP, with steps from PET-MAD, 11 runs (117 to 141 atoms): 1,140 to 3,482 s each on 32 vCPUs (AMD EPYC, Intel Xeon).", "search for a defect's site with the learned potential PET-MAD (141 atoms): 270 s on 32 vCPUs (AMD EPYC).", "r²SCAN+rVV10 single point of a capacitor in VASP, with Bader charges by critic2, 2 runs (141 atoms): 1,011 to 1,320 s each on 32 vCPUs (AMD EPYC).", "PBEsol, LDA, RPBE single points of a capacitor in VASP, 2 runs (141 atoms): 960 to 1,189 s each on 32 vCPUs (AMD EPYC, Intel Xeon).", "PBEsol single point of a capacitor in VASP, 2 runs (141 atoms): 832 to 900 s each on 32 vCPUs (AMD EPYC).", "r²SCAN+rVV10 single point of a capacitor with spin in VASP, 2 runs (141 atoms): 1,981 to 2,351 s each on 32 vCPUs (AMD EPYC, Intel Xeon).", "TASK single point of a capacitor in VASP (141 atoms): 773 s on 32 vCPUs (AMD EPYC).", "r²SCAN+rVV10 band edges and Berry phase of a crystal that repeats the film's middle in VASP (12 atoms): 81 s on 32 vCPUs (AMD EPYC)."]}